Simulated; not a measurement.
{"film": "amorphous Ga–Zn oxide (Ga:Zn = 2:1)", "defect": "one added F", "series": "Added F atoms in amorphous Ga–Zn oxide (Ga:Zn = 2:1), from site to site", "method": "Plane-wave PAW DFT in our DFT code, at the one k-point (¼, ¼, ¼) and at the film's own fixed lattice. r²SCAN found the structures, with the middle of a smooth cutoff at 330 eV in the searches and then at 540 eV. HSE06, DD-PBE0 and HISS are single points at those structures, at 510 eV. DD-PBE0 has 1/ε∞ = 0.313 of exact exchange, by the film's calculated ε∞, and HISS is a double range-separated hybrid. An even number of electrons was relaxed without spin, and then tested for a lower magnetic state in r²SCAN, but not in the hybrids. \"HSE06, relaxed\" is no single point, but has each structure converged again in HSE06. At each charge DFT relaxed starting structures about the site. Where a first round of those gave a form of the wanted sort, with an even number of electrons, a learned potential proposed more. The lowest form of that sort was taken, which needn't be the lowest in the cell. Where hops were searched, it then settled, step by step, into any lower minimum that it reaches with its charge kept, either over less than 0.2 eV or, if that minimum is no hop away, by a way no higher than its lowest hop. The film wasn't annealed about it. Only the ion F⁻ was searched, between the film's atoms or in the place of an O that it pushes out. The first starts lay within about 3.5 Å of the chosen O, and were followed wherever they relaxed to. A hop moves the defect by over 1.5 Å, or changes which anions are bonded to each other. It keeps its charge all the way, and in r²SCAN has a barrier back of at least 0.15 eV. Ways on which the charge leaves for a band weren't aimed at, and don't count. A move of under 2.5 Å counts only if the ion both loses a metal and gains one. Changing places with an O was hardly searched. A hop may only cross the void that it's in, and leaving that can take several times as much, so the lowest doesn't show how mobile it is. A hop's barrier is r²SCAN's highest saddle over the start, with no zero-point energy or correction for images. Where it has several, those within 0.1 eV of that one were tested too, and some lower ones, as where its prefactor is large. Its rate adds the waiting time over any of them that lengthens the wait by a quarter or more in some method. An untested one may still be the slowest. A rate is along that one way, and counts no time in any minimum but the start. A hop's end may fall further. A single hop may be undone, so these aren't the activation energies of diffusion. Climbing-image nudged elastic bands (NEBs) ran towards the likeliest neighbouring minima. A saddle was sought at each hump, and any that converged was relaxed down both sides, until saddles, or NEBs with no hump, joined the two ends, or a few rounds had run. The lowest hops found are given, with each sort of end in turn. Rates are from harmonic transition-state theory with quantum modes and no thermal expansion, times Skodje and Truhlar's tunnelling factor for a parabolic barrier. A prefactor is one saddle's rate divided by exp(−barrier/kT), so it includes the zero-point energy, which the barrier leaves out. Every method's rate has r²SCAN's prefactor, in which any other mode within 15 cm⁻¹ of zero counts as 15. The modes are the whole cell's, at the lower cutoff. Structures and charges are r²SCAN's. A way that was still unjoined after a few rounds of NEBs was dropped, unless those put it under every joined hop, in which case more were run. In, Ga and Zn count as bonded to O, F or N within 2.65, 2.35 and 2.5 Å, and to Cl within 0.35 more. Two anions are bonded within 2.1 Å, or 2.3 with Cl. A metal's count of O leaves out an added O₂. Its bond to O is broken or made if it passes that length by 0.15 Å on both sides.", "film's_making": "The film is modelled by 8 cubic, periodic and stoichiometric cells of 168 atoms, with no surface and no hydrogen of their own. A learned potential cooled each from a melt, at 10 K/ps from 1,900 to 700 K, at no pressure. r²SCAN relaxed the cells to zero pressure, though a cube keeps a shear stress of about 1 GPa, and aged them: it put a vacancy (neutral, and +2) or a proton at each O, or a hydride beside each metal atom, relaxed, undid that and relaxed again, and kept any form that was over 0.04 eV lower with no O–O or metal–metal bond. A wider search can still find lower ones. A sputtered or ALD film isn't made so, and its structure may differ.", "known_errors": "At 14 sites of seven such defects in two compositions, r²SCAN's search was repeated with about twice the starts and paths. Two, of F and Cl in an O's place, found lower starts and hadn't ended. Of the others' 14 lowest barriers, eight stayed within 0.05 eV, and six fell, by 3 to 23%, so a lower hop is often missed. Converged again in cells four times as large, in r²SCAN at the lower cutoff, 13 barriers moved by 0.06 eV (root mean square; 4% of their mean), and one of them by about 20%. Another, which moves 26 atoms, didn't converge there. At the same structures, 94 r²SCAN barriers, none of them O₂'s, differed in VASP by 0.05 eV (root mean square; 4% of their mean), and the oxide ion's by 9%. Against the RPA at the same structures, 131 barriers of F, Cl, N₂ and the oxide ion differed by 8% in r²SCAN, 4% in HSE06, 5% in DD-PBE0 and 14% in HISS (root mean squares, over their mean of 1.3 eV). These defects' prefactors weren't tested, and nor was the harmonic approximation.", "lab_check": "We know of no measured barrier or rate that is surely this defect's, so these values are unchecked.", "cell": {"atoms": "Ga48 Zn24 O96", "side_Å": 12.83, "film's_density_g/cm³": 5.08}, "site": "cell 1, site 114, an O that was chosen at random, apart from its cell's others", "charges": [{"charge": "−1", "start": {"it_is": "a fluoride ion", "its_anions": [{"atom": "F", "its_metals_(and_how_many_O_each_has)": "Ga at 1.83 Å (3 O), Zn at 2.28 Å (3 O)", "Bader_charge_e": -0.78}]}, "search": "21 relaxations at neighbouring places, 20 NEBs and 24 saddles, some of which may be the same", "hops": [{"hop": "F moves to another place", "its_move_Å": 3.5, "its_metals": {"kept": "none", "lost": "GaZn", "gained": "Ga2"}, "saddles_on_the_way": 2, "film's_change": {"furthest_move": "F by 3.50 Å", "move_over_0.5_Å": "1 F, 1 Ga and 2 Zn", "bonds_broken": "2 Zn–O", "bonds_made": "1 Ga–O and 2 Zn–O"}, "saddle": {"its_unstable_mode_moves_most": "F", "its_anions": [{"atom": "F", "its_metals_(and_how_many_O_each_has)": "Ga at 1.97 Å (4 O)", "Bader_charge_e": -0.81}], "atoms_within_3.5_Å_of_the_moving_F_xyz": "F 0.00 0.00 0.00; Ga 0.27 -0.62 1.85; Ga 2.44 -0.31 0.17; O 1.73 0.55 1.72; O 0.82 -2.18 0.92; O -1.41 -0.27 2.39; Ga -2.65 -0.64 1.10; O 2.39 -1.22 -1.43; Zn -0.87 -2.99 0.12; O -2.50 -1.96 -0.17; O -0.60 -2.69 -1.86; O -3.25 0.93 0.41; Ga 1.22 -2.50 -1.97; Ga 1.65 2.43 1.77; Zn -2.35 2.54 -0.32", "imaginary_wavenumber_cm⁻¹": 131}, "end": {"it_is": "a fluoride ion", "its_anions": [{"atom": "F", "its_metals_(and_how_many_O_each_has)": "Ga at 2.03 Å (4 O), Ga at 2.05 Å (4 O)", "Bader_charge_e": -0.8}]}, "end_over_the_start_eV": {"r²SCAN": 0.26, "HSE06": 0.38, "DD-PBE0": 0.44, "HISS": 0.57, "HSE06, relaxed": 0.38}, "barrier_eV": {"r²SCAN": 0.55, "HSE06": 0.65, "DD-PBE0": 0.71, "HISS": 0.84, "HSE06, relaxed": 0.65}, "barrier's_range_across_methods": {"eV": 0.3, "percent_of_their_mean": 44}, "zero-point_change_eV": -0.06, "rates": {"100 °C": {"prefactor_THz": 7.6, "log10_of_the_rate_per_second": {"r²SCAN": 5.5, "HSE06": 4.2, "DD-PBE0": 3.3, "HISS": 1.5, "HSE06, relaxed": 4.1}, "range_in_decades": 4.0}, "250 °C": {"prefactor_THz": 5.4, "log10_of_the_rate_per_second": {"r²SCAN": 7.5, "HSE06": 6.5, "DD-PBE0": 5.9, "HISS": 4.6, "HSE06, relaxed": 6.5}, "range_in_decades": 2.9}, "400 °C": {"prefactor_THz": 4.6, "log10_of_the_rate_per_second": {"r²SCAN": 8.6, "HSE06": 7.8, "DD-PBE0": 7.3, "HISS": 6.3, "HSE06, relaxed": 7.8}, "range_in_decades": 2.2}}}, {"hop": "F moves to another place", "its_move_Å": 2.31, "its_metals": {"kept": "none", "lost": "GaZn", "gained": "Ga"}, "saddles_on_the_way": 2, "film's_change": {"furthest_move": "F by 2.31 Å", "move_over_0.5_Å": "1 F, 1 Ga and 1 O", "bonds_broken": "2 Zn–O", "bonds_made": "1 Ga–O and 1 Zn–O"}, "saddle": {"its_unstable_mode_moves_most": "F", "its_anions": [{"atom": "F", "its_metals_(and_how_many_O_each_has)": "Zn at 1.90 Å (3 O)", "Bader_charge_e": -0.8}], "atoms_within_3.5_Å_of_the_moving_F_xyz": "F 0.00 0.00 0.00; Zn -0.44 0.51 -1.78; O -2.42 -1.33 -0.40; O 0.89 1.82 -2.07; Ga -2.87 0.50 -0.11; Ga 1.35 -2.56 0.99; O -2.25 1.93 0.89; O -0.44 -2.87 1.14; O -0.74 -1.05 -2.87; O -2.32 1.36 -1.68; O 2.60 -1.37 1.57; Ga 1.64 2.86 -0.76; Zn -1.34 3.11 -0.23; Zn 0.84 -2.24 -2.48; O 1.46 -3.08 -0.77", "imaginary_wavenumber_cm⁻¹": 90}, "end": {"it_is": "a fluoride ion", "its_anions": [{"atom": "F", "its_metals_(and_how_many_O_each_has)": "Ga at 1.85 Å (4 O)", "Bader_charge_e": -0.79}]}, "end_over_the_start_eV": {"r²SCAN": 0.59, "HSE06": 0.66, "DD-PBE0": 0.7, "HISS": 0.76, "HSE06, relaxed": 0.67}, "barrier_eV": {"r²SCAN": 0.81, "HSE06": 0.83, "DD-PBE0": 0.85, "HISS": 0.86, "HSE06, relaxed": 0.84}, "barrier's_range_across_methods": {"eV": 0.05, "percent_of_their_mean": 6}, "zero-point_change_eV": -0.02, "rates": {"100 °C": {"prefactor_THz": 4.3, "log10_of_the_rate_per_second": {"r²SCAN": 1.7, "HSE06": 1.4, "DD-PBE0": 1.1, "HISS": 1.0, "HSE06, relaxed": 1.3}, "range_in_decades": 0.7}, "250 °C": {"prefactor_THz": 4.1, "log10_of_the_rate_per_second": {"r²SCAN": 4.8, "HSE06": 4.6, "DD-PBE0": 4.4, "HISS": 4.3, "HSE06, relaxed": 4.5}, "range_in_decades": 0.5}, "400 °C": {"prefactor_THz": 4.0, "log10_of_the_rate_per_second": {"r²SCAN": 6.5, "HSE06": 6.4, "DD-PBE0": 6.2, "HISS": 6.1, "HSE06, relaxed": 6.3}, "range_in_decades": 0.4}}}], "barriers_of_the_other_hops_that_were_found,_in_r²SCAN_at_the_lower_cutoff_eV": [0.99, 1.79, 2.01, 2.44]}], "note_on_the_runs": "A run of rough relaxations has up to four, with the time of all and the steps of the longest.", "run_times": ["rough r²SCAN relaxations of a search, in our DFT code, 6 runs (169 atoms): 227 to 930 s each on 4 vCPUs (AMD EPYC, AMD EPYC 9755, Intel Xeon).", "rough r²SCAN bands, with their saddles and descents, in our DFT code, 20 runs (169 atoms): 488 to 6,724 s each on 4 vCPUs (AMD EPYC, Intel Xeon).", "r²SCAN saddle search and single point, in our DFT code, 2 runs (169 atoms): 220 to 589 s each on 8 vCPUs (AMD EPYC, Intel Xeon).", "single points in HSE06, DD-PBE0, HISS, with the search for lower states, in our DFT code, 4 runs (169 atoms): 38 to 39 s each on one H100.", "HSE06 saddle search and single point, in our DFT code, 2 runs (169 atoms): 24 to 30 s each on one H100.", "r²SCAN relaxation and single point, in our DFT code, 2 runs (169 atoms): 169 to 171 s each on 8 vCPUs (AMD EPYC).", "HSE06 relaxation and single point, in our DFT code, 2 runs (169 atoms): 20 to 21 s each on one H100.", "the whole cell's rough r²SCAN force constants, by finite differences, in our DFT code, 3 runs (169 atoms): 194 to 204 s each on one H100."]}